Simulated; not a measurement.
{"formula": "YGeF7", "space_group": "P2_1/c", "property": "dielectric response", "method": {"name": "r²SCAN perturbation theory, at 0 K", "program": "dft", "known_error": "In our tests against measurements, in r²SCAN, electronic permittivities of main-group and closed-shell compounds were typically 4% too high (65 crystals), and static ones under 20 were 4% off (85, mostly measured at room temperature)."}, "notes": ["The indices and the reflectance, at normal incidence, hold well below the gap and above the vibrations, and the polarisability is by Clausius and Mossotti's relation. A single permittivity is a mean over directions, and the single index and the reflectance follow from the mean electronic permittivity. The principal indices are listed lowest first, and the birefringence is their spread.", "Tensors have x along a and y in the plane of a and b, and a Born tensor is that of the atom at its site's listed position, with a row for each direction of the field. An element's sites are numbered in the structure's order.", "The listed frequencies are harmonic, at Γ and transverse, with each degenerate set given once. Stability away from Γ wasn't calculated.", "The remaining notes are on the crystal's structure and ground state.", "The gap of a halide in r²SCAN is typically 25 to 35% too narrow, by our tests."], "caution": "The crystal's structure or ground state is in some doubt; see the notes after the results.", "structure": {"cell": {"a": 8.625, "b": 5.324, "c": 11.562, "beta": 118.06}, "sites": [["Y", "4e", 0.189, 0.2391, 0.2636], ["Ge", "4e", 0.2746, 0.7423, 0.0428], ["F", "4e", 0.0352, 0.606, 0.7258], ["F", "4e", 0.0394, 0.7383, 0.9526], ["F", "4e", 0.2612, 0.5531, 0.1678], ["F", "4e", 0.2724, 0.0182, 0.1315], ["F", "4e", 0.2827, 0.042, 0.4604], ["F", "4e", 0.2923, 0.5665, 0.4217], ["F", "4e", 0.4904, 0.2301, 0.3635]], "relaxed_in": "r²SCAN", "starting_structure": "a guess, made by putting other elements into another crystal's structure, and relaxing or resizing it with learned potentials"}, "values": {"static_permittivity": 6.54, "electronic_permittivity": 2.19, "ionic_permittivity": 4.35, "refractive_index": 1.48, "principal_refractive_indices": [1.477, 1.48, 1.486], "birefringence": 0.009, "reflectance_below_the_gap": 0.038, "electronic_polarisability_Å3_per_formula_unit": 7.96, "static_permittivity_tensor": [[6.12, 0, 0.26], [0, 6.85, 0], [0.26, 0, 6.66]], "electronic_permittivity_tensor": [[2.21, 0, 0], [0, 2.19, 0], [0, 0, 2.18]], "born_charges_e": [{"site": "Y", "mean": 3.84, "tensor": [[3.95, 0.17, 0.05], [-0.07, 3.83, 0.06], [0, 0.02, 3.74]]}, {"site": "Ge", "mean": 3.86, "tensor": [[3.81, -0.07, -0.03], [0.07, 3.83, -0.12], [0.05, 0.14, 3.95]]}, {"site": "F1", "mean": -1.19, "tensor": [[-1.46, 0.58, -0.05], [0.64, -1.37, 0.06], [-0.02, 0.03, -0.74]]}, {"site": "F2", "mean": -1.01, "tensor": [[-1.09, -0.01, -0.39], [0.03, -0.67, 0.04], [-0.45, 0, -1.27]]}, {"site": "F3", "mean": -1.13, "tensor": [[-1.0, -0.44, 0.4], [-0.43, -1.25, 0.51], [0.38, 0.5, -1.15]]}, {"site": "F4", "mean": -1.09, "tensor": [[-0.96, 0.4, 0.34], [0.37, -1.27, -0.48], [0.31, -0.47, -1.05]]}, {"site": "F5", "mean": -1.08, "tensor": [[-0.72, -0.18, 0.13], [-0.19, -1.26, 0.53], [0.14, 0.54, -1.25]]}, {"site": "F6", "mean": -1.05, "tensor": [[-0.76, 0.16, 0.17], [0.2, -1.17, -0.52], [0.18, -0.5, -1.22]]}, {"site": "F7", "mean": -1.15, "tensor": [[-1.77, -0.03, -0.62], [0, -0.66, -0.01], [-0.59, 0, -1.01]]}], "infrared_active_frequencies_cm-1": [86, 101, 106, 114, 127, 133, 142, 160, 163, 170, 175, 180, 187, 198, 203, 204, 206, 215, 216, 233, 240, 242, 245, 277, 283, 304, 305, 323, 324, 328, 333, 341, 342, 349, 356, 356, 374, 412, 448, 476, 483, 494, 581, 583, 584, 596, 600, 608, 656, 660, 695], "permittivity_that_each_adds": [0.03, 0.04, 0.0, 0.18, 0.02, 0.0, 0.15, 0.03, 0.03, 0.66, 0.05, 0.08, 0.04, 0.43, 0.09, 0.86, 0.02, 0.08, 0.02, 0.04, 0.0, 0.17, 0.02, 0.09, 0.07, 0.01, 0.07, 0.0, 0.0, 0.04, 0.0, 0.12, 0.08, 0.01, 0.06, 0.02, 0.0, 0.09, 0.09, 0.0, 0.0, 0.0, 0.01, 0.1, 0.12, 0.08, 0.1, 0.14, 0.0, 0.0, 0.0], "other_optical_frequencies_cm-1": [77, 83, 88, 90, 98, 105, 109, 117, 119, 127, 139, 145, 154, 170, 170, 185, 185, 190, 202, 226, 227, 232, 239, 241, 245, 260, 265, 290, 319, 320, 329, 331, 336, 344, 347, 352, 361, 363, 374, 388, 413, 466, 469, 476, 486, 487, 582, 586, 593, 593, 612, 668, 674, 682], "highest_polar_longitudinal_frequency_cm-1": 696}, "ground_state": {"method": "r²SCAN", "program": "dft", "energy_above_hull_meV_per_atom": 0, "magnetic_order": "none"}, "notes_on_the_results": {"notes": ["Of the 4.35 that the ions add to the mean permittivity, 0.86 comes from the vibration at 204 cm⁻¹ (kinetic energy 60% F and 39% Y), 0.66 from that at 170 cm⁻¹ (50% Y, 39% F and 11% Ge) and 0.43 from that at 198 cm⁻¹ (53% Y and 40% F). The lowest vibration that adds 0.1 or more is at 114 cm⁻¹ (92% F), and adds 0.18. The polar vibrations' mean frequency, weighted by what each adds and taken over inverse squares, is 205 cm⁻¹. That leaves out those under 114 cm⁻¹, which together add only 0.08.", "The lowest optical vibration's kinetic energy is 83% F and 14% Y, and the highest one's 76% F and 24% Ge.", "The structure's symmetry forbids piezoelectricity.", "The remaining notes are on the crystal's structure and ground state.", "Learned potentials relaxed some other structures of this formula and put them higher, and DFT didn't calculate them, so one may still be lower."]}, "run_times": {"this_property": ["r²SCAN DFPT Γ-point phonons, permittivity and Born charges with their ground state (36 atoms, 24 k-points, further k-points of its own for the field's response): 2.9 min on 16 vCPUs (Intel Xeon)."]}}